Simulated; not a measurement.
{"material": "Pnma TlAgTe(001) on Pnma LaBO₃(100)", "family": "junctions of semiconductors and insulators", "design": {"substrate": "LaBO3", "film": "TlAgTe", "fit": 1}, "method": "One abrupt interface between two stoichiometric slabs in vacuum, at 0 K, with the film strained to the substrate. Indices are on the axes of each space group's standard setting. Each crystal was relaxed beforehand in r²SCAN+rVV10 in VASP. The learned potential PET-MAD ranked its faces and endings, and with D3 chose the arrangement, and but for magnetic metals and some other magnets set the film's thinning and inner displacements and each slab's far face, which DFT holds as they are. r²SCAN+rVV10 in our DFT code (PAW, 480 eV, dipole correction) relaxed up to 6 Å on each side of the interface, and the same atoms of each slab alone, for up to three pairs of endings. The values are those of the pair with the highest work of separation less the cost of its two cuts, which is the potential's less what the bare slabs gain in DFT. Band edges are those of the unstrained bulk crystals in HSE06, plus any spin–orbit shift from r²SCAN in VASP, lined up by the atoms' potentials in each slab's middle, and followed to the interface along any field there.", "check_against_measurements": {"summary": "The valence offsets were compared with published measurements on 103 pairs, whatever face was measured, and the conduction offsets on 40, many of them derived from measured gaps. They were 0.91 and 0.93 eV off (root mean square). Half of the valence offsets were within 0.38 eV, but 19 missed by over 1 eV, and the worst by 3.9 eV. Sorted afterwards, those with a face that is said to be made neutral by a partly filled plane, or with a warning of a field, did no better than predicting no change, and those with a gap of over 6 eV were about 1.2 eV off. The work and the dipole are unchecked. About a fifth of the library was added after this comparison: most of its magnets, ordered alloys and semimetals, every crystal of over 24 atoms, and those with Pr, Nd or a noble gas.", "properties": {"valence offset": {"bar": "missed, with a mean error in a change of 0.92 eV, against a bar of 0.35 and 1.76 for predicting no change", "least_change_taken_as_resolved": "0.95 eV"}, "conduction offset": {"bar": "missed, with a mean error in a change of 0.70 eV, against a bar of 0.35 and 1.42 for predicting no change", "least_change_taken_as_resolved": "0.95 eV"}}}, "warnings": ["Spin–orbit coupling may close or invert TlAgTe's gap, which these edges don't allow for, so they may be out by a few tenths of an eV.", "Nothing tests how far the two crystals would react in time, or whether this interface could be grown. Other faces, endings or oxygen contents can give very different values."], "substrate": {"formula": "LaBO3", "space_group": "Pnma", "lattice_lengths_A": [5.806, 5.108, 8.235], "face": "(100)", "cells_in_the_ending": 1, "outer_planes_before_relaxing": "BO₃, La₂ at 1.0 Å, BO₃ at 1.9 Å, BO₃ at 2.9 Å", "on_the_relaxed_bare_face": "each element's outermost atom lies at a depth of 0.0 Å for B, 0.0 Å for O and 0.8 Å for La", "hse06_gap_eV": 6.73, "r2scan_rvv10_gap_without_spin_orbit_coupling_eV": 5.33, "spin_orbit_coupling_included": true, "bare_ionisation_energy_eV": 7.16, "bare_electron_affinity_eV": 0.43}, "film": {"formula": "TlAgTe", "space_group": "Pnma", "lattice_lengths_A": [8.725, 4.876, 7.83], "face": "(001)", "cells_in_the_ending": 1, "outer_planes_before_relaxing": "Tl, AgTe at 0.6 Å, AgTe at 2.1 Å, Tl at 2.7 Å", "on_the_relaxed_bare_face": "each element's outermost atom lies at a depth of 0.0 Å for Tl, 0.7 Å for Te and 1.6 Å for Ag", "note": "The lattice lengths are the unstrained crystal's, and the bare levels the strained film's.", "hse06_gap_eV": 0.88, "r2scan_rvv10_gap_without_spin_orbit_coupling_eV": 0.83, "spin_orbit_coupling_included": true, "bare_ionisation_energy_eV": 4.45, "bare_electron_affinity_eV": 3.57}, "fit": "2 cells of TlAgTe(001) on 2 of LaBO₃(100), with [1-10] along [011], in 84.1 Å² and 212 atoms; the film is strained by +2.6% and −3.6% in the plane and +0.7% along its normal", "values": {"valence_offset_eV": 3.3, "conduction_offset_eV": -2.55, "work_of_separation_J_per_m2": 0.6, "shortest_distance_across_A": 2.36, "interface_dipole_eV": 0.59, "alignment": "straddling (type I), with the lower conduction edge in TlAgTe and the higher valence edge in TlAgTe"}, "standard_errors": {}, "definitions": {"valence_offset_eV": "The film's valence edge less the substrate's.", "conduction_offset_eV": "The film's conduction edge less the substrate's.", "work_of_separation_J_per_m2": "The energy to part the interface into two relaxed slabs, with the film still strained.", "shortest_distance_across_A": "The shortest distance between an atom of the substrate and one of the film.", "interface_dipole_eV": "How far joining raises the film's levels against the substrate's, from where a common vacuum level puts them."}, "search": ["the learned potential PET-MAD, with D3's dispersion, relaxed 48 placings of 3 pairs of endings, and has a work of separation of 0.56 J/m² for this one", "LaBO₃ ends, before relaxing and in one cell of its face, in BO₃, La₂ at 1.0 Å, BO₃ at 1.9 Å, BO₃ at 2.9 Å", "TlAgTe ends, before relaxing and in one cell of its face, in Tl, AgTe at 0.6 Å, AgTe at 2.1 Å, Tl at 2.7 Å"], "other_endings": ["in the same DFT with TlAgTe ending in AgTe, Tl at 0.7 Å, Tl at 1.9 Å, AgTe at 2.5 Å, which ranks 0.07 J/m² behind: valence offset +3.55 eV, conduction offset −2.31 eV, dipole +1.12 eV and work of separation 0.58 J/m², with a bare ionisation energy of 4.73 eV for TlAgTe and Ag–O nearest across (its joined cell's furthest atom, of Tl, moved 0.92 Å)", "in the same DFT with TlAgTe ending in Tl, AgTe at 1.8 Å, which ranks 0.21 J/m² behind: valence offset +2.97 eV, conduction offset −2.88 eV, dipole +0.17 eV and work of separation 0.39 J/m², with a bare ionisation energy of 4.35 eV for TlAgTe and Tl–O nearest across (its joined cell's furthest atom, of Ag, moved 1.52 Å; less sure, for a rearranged joined cell)"], "bonding": "shortest distance across 2.36 Å (Ag–O, the film's atom first); contacts within 1.17 times their covalent radii and 0.7 Å of both atoms' shortest: Ag–O 2.4 per nm² at 2.36–2.39 Å, Te–La 2.4 per nm² at 3.27–3.40 Å", "structure": {"cell_A": [[5.108, 8.235, 0.0], [-5.108, 8.235, 0.0], [0.0, 0.0, 57.6]], "symbols": "B O O O La La O O O B B O O O La La O O O B B O O O La La O O O B B O O O La La O O O B B O O O La La O O O B B O O O La La O O O B B O O O La La O O O B B O O O La La O O O B B O O O La La O O O B B O O O La La O O O B B O O O La La O O O B B O O O La La O O O B B O O O La La O O O B B O O O La La O O O B Tl Te Ag Ag Te Tl Tl Te Ag Ag Te Tl Tl Te Ag Ag Te Tl Tl Te Ag Ag Te Tl Tl Te Ag Ag Te Tl Tl Te Ag Ag Te Tl Tl Te Ag Ag Te Tl Tl Te Ag Ag Te Tl Tl Te Ag Ag Te Tl Tl Te Ag Ag Te Tl Tl Te Ag Ag Te Tl Tl Te Ag Ag Te Tl", "substrate_atoms": 140, "positions_from_the_learned_potential_A": [[-3.83, 10.28, 7.06], [0.1, 2.78, 7.17], [-2.66, 11.01, 7.18], [-3.83, 8.93, 7.08], [1.28, 4.7, 8.05], [-1.28, 9.13, 7.89], [-1.28, 12.99, 8.85], [-0.08, 15.04, 8.79], [2.64, 6.81, 8.78], [-1.28, 14.37, 8.85], [1.28, 2.14, 9.88], [0.09, 1.47, 9.91], [-2.64, 9.7, 9.92], [1.28, 3.52, 10.01], [1.28, 7.56, 10.72], [-1.28, 11.67, 10.89], [3.83, 7.64, 11.69], [-0.09, 13.82, 11.76], [2.65, 5.58, 11.76], [3.83, 6.28, 11.78], [-3.83, 10.2, 12.76], [0.09, 2.66, 12.79], [-2.64, 10.9, 12.79], [-3.83, 8.83, 12.85], [1.28, 4.81, 13.69], [-1.28, 8.93, 13.77], [-1.28, 12.95, 14.61], [-0.09, 15.02, 14.67], [2.64, 6.78, 14.67], [-1.28, 14.32, 14.69], [1.28, 2.15, 15.67], [0.09, 1.45, 15.69], [-2.64, 9.69, 15.69], [1.28, 3.52, 15.75], [1.28, 7.54, 16.59], [-1.28, 11.66, 16.67], [3.83, 7.64, 17.51], [-0.09, 13.81, 17.57], [2.64, 5.57, 17.57], [3.83, 6.27, 17.59], [-3.83, 10.2, 18.57], [0.09, 2.66, 18.59], [-2.64, 10.9, 18.59], [-3.83, 8.83, 18.66], [1.28, 4.81, 19.49], [-1.28, 8.93, 19.57], [-1.28, 12.95, 20.41], [-0.09, 15.02, 20.47], [2.64, 6.78, 20.47], [-1.28, 14.32, 20.5], [1.28, 2.15, 21.49], [0.1, 1.45, 21.51], [-2.64, 9.69, 21.52], [1.27, 3.51, 21.57], [1.27, 7.54, 22.39], [-1.27, 11.68, 22.5], [3.84, 7.66, 23.31], [-0.08, 13.84, 23.39], [2.66, 5.58, 23.31], [3.83, 6.28, 23.39], [-3.84, 10.24, 24.41], [0.09, 2.69, 24.46], [-2.65, 10.91, 24.43], [-3.85, 8.87, 24.46], [1.28, 4.88, 25.34], [-1.32, 8.86, 25.25], [-1.23, 13.01, 26.08], [-0.08, 15.1, 26.26], [2.7, 6.83, 25.94], [-1.25, 14.37, 26.16], [1.28, 10.28, 7.06], [0.1, 11.01, 7.17], [2.45, 11.01, 7.18], [1.28, 8.93, 7.08], [1.28, 12.94, 8.05], [3.83, 9.13, 7.89], [-1.28, 4.76, 8.85], [-0.08, 6.81, 8.79], [-2.46, 6.81, 8.78], [-1.28, 6.14, 8.85], [1.28, 10.38, 9.88], [0.09, 9.7, 9.91], [2.47, 9.7, 9.92], [1.28, 11.76, 10.01], [-3.83, 7.56, 10.72], [-1.28, 3.44, 10.89], [-1.28, 7.64, 11.69], [-0.09, 5.58, 11.76], [-2.46, 5.58, 11.76], [-1.28, 6.28, 11.78], [1.28, 10.2, 12.76], [0.09, 10.9, 12.79], [2.46, 10.9, 12.79], [1.28, 8.83, 12.85], [1.28, 13.05, 13.69], [3.83, 8.93, 13.77], [-1.28, 4.72, 14.61], [-0.09, 6.78, 14.67], [-2.46, 6.78, 14.67], [-1.28, 6.08, 14.69], [1.28, 10.39, 15.67], [0.09, 9.69, 15.69], [2.46, 9.69, 15.69], [1.28, 11.75, 15.75], [-3.83, 7.54, 16.59], [-1.28, 3.42, 16.67], [-1.28, 7.64, 17.51], [-0.09, 5.57, 17.57], [-2.46, 5.57, 17.57], [-1.28, 6.27, 17.59], [1.28, 10.2, 18.57], [0.09, 10.9, 18.59], [2.46, 10.9, 18.59], [1.28, 8.83, 18.66], [1.28, 13.05, 19.49], [3.83, 8.93, 19.57], [-1.28, 4.72, 20.41], [-0.09, 6.78, 20.47], [-2.46, 6.78, 20.47], [-1.28, 6.08, 20.5], [1.27, 10.38, 21.49], [0.09, 9.68, 21.51], [2.46, 9.68, 21.52], [1.28, 11.75, 21.57], [-3.82, 7.54, 22.37], [-1.28, 3.42, 22.49], [-1.29, 7.6, 23.23], [-0.09, 5.55, 23.35], [-2.47, 5.54, 23.31], [-1.28, 6.24, 23.35], [1.28, 10.23, 24.43], [0.09, 10.92, 24.45], [2.47, 10.91, 24.48], [1.28, 8.86, 24.47], [1.31, 13.15, 25.33], [3.87, 8.89, 25.31], [-1.33, 4.73, 26.18], [-0.11, 6.8, 26.03], [-2.46, 6.8, 25.94], [-1.3, 6.1, 26.14], [0.56, 2.09, 50.54], [2.66, 11.36, 49.78], [2.81, 6.13, 48.87], [3.28, 8.94, 48.28], [-2.06, 11.63, 48.23], [-0.31, 4.25, 47.41], [1.06, 10.4, 46.04], [-0.62, 1.34, 45.74], [-2.96, 11.04, 45.6], [-1.67, 3.54, 44.24], [1.0, 4.93, 44.06], [-0.52, 12.38, 43.53], [0.76, 2.1, 42.3], [2.27, 11.11, 41.78], [2.17, 5.61, 41.6], [3.38, 8.95, 40.29], [-1.83, 11.68, 40.12], [-0.34, 4.23, 39.6], [0.95, 10.4, 38.36], [-0.56, 1.39, 37.84], [-3.01, 11.0, 37.67], [-1.67, 3.54, 36.35], [1.0, 4.93, 36.18], [-0.52, 12.38, 35.65], [0.76, 2.1, 34.42], [2.27, 11.11, 33.9], [2.17, 5.61, 33.72], [3.55, 9.1, 32.29], [-1.86, 11.65, 32.29], [-0.37, 4.29, 31.72], [1.05, 10.36, 30.56], [4.28, 9.55, 29.48], [-3.46, 10.78, 30.14], [-1.35, 3.83, 28.36], [1.27, 5.06, 28.72], [-0.86, 12.18, 28.48], [-2.0, 6.21, 50.54], [0.1, 15.47, 49.78], [0.26, 10.24, 48.87], [0.73, 13.06, 48.28], [0.49, 7.51, 48.23], [-2.86, 8.37, 47.41], [3.61, 6.28, 46.04], [-3.18, 5.46, 45.74], [-0.41, 6.92, 45.6], [-4.22, 7.66, 44.24], [-1.56, 9.04, 44.06], [2.03, 8.27, 43.53], [-1.79, 6.22, 42.3], [-0.28, 15.23, 41.78], [-0.39, 9.73, 41.6], [0.82, 13.06, 40.29], [0.72, 7.56, 40.12], [-2.89, 8.35, 39.6], [3.5, 6.28, 38.36], [-3.11, 5.51, 37.84], [-0.46, 6.88, 37.67], [-4.22, 7.66, 36.35], [-1.56, 9.04, 36.18], [2.03, 8.27, 35.65], [-1.79, 6.22, 34.42], [-0.28, 15.23, 33.9], [-0.39, 9.73, 33.72], [0.85, 13.07, 32.37], [0.71, 7.55, 32.27], [-2.86, 8.25, 31.74], [3.6, 6.42, 30.69], [-3.13, 5.45, 29.85], [-0.66, 6.89, 29.88], [-4.22, 7.55, 28.32], [-1.81, 9.14, 28.47], [1.36, 8.1, 27.82]], "relaxed_positions_A": [[-3.83, 10.28, 7.06], [0.1, 2.78, 7.17], [-2.66, 11.01, 7.18], [-3.83, 8.93, 7.08], [1.28, 4.7, 8.05], [-1.28, 9.13, 7.89], [-1.28, 12.99, 8.85], [-0.08, 15.04, 8.79], [2.64, 6.81, 8.78], [-1.28, 14.37, 8.85], [1.28, 2.14, 9.88], [0.09, 1.47, 9.91], [-2.64, 9.7, 9.92], [1.28, 3.52, 10.01], [1.28, 7.56, 10.72], [-1.28, 11.67, 10.89], [3.83, 7.64, 11.69], [-0.09, 13.82, 11.76], [2.65, 5.58, 11.76], [3.83, 6.28, 11.78], [-3.83, 10.2, 12.76], [0.09, 2.66, 12.79], [-2.64, 10.9, 12.79], [-3.83, 8.83, 12.85], [1.28, 4.81, 13.69], [-1.28, 8.93, 13.77], [-1.28, 12.95, 14.61], [-0.09, 15.02, 14.67], [2.64, 6.78, 14.67], [-1.28, 14.32, 14.69], [1.28, 2.15, 15.67], [0.09, 1.45, 15.69], [-2.64, 9.69, 15.69], [1.28, 3.52, 15.75], [1.28, 7.54, 16.59], [-1.28, 11.66, 16.67], [3.83, 7.64, 17.51], [-0.09, 13.81, 17.57], [2.64, 5.57, 17.57], [3.83, 6.27, 17.59], [-3.83, 10.2, 18.57], [0.09, 2.66, 18.59], [-2.64, 10.9, 18.59], [-3.83, 8.83, 18.66], [1.28, 4.81, 19.49], [-1.28, 8.93, 19.57], [-1.28, 12.95, 20.41], [-0.09, 15.02, 20.47], [2.64, 6.78, 20.47], [-1.28, 14.32, 20.5], [1.28, 2.15, 21.49], [0.1, 1.45, 21.51], [-2.64, 9.7, 21.51], [1.27, 3.52, 21.57], [1.27, 7.54, 22.4], [-1.27, 11.68, 22.51], [3.84, 7.66, 23.3], [-0.08, 13.84, 23.38], [2.66, 5.58, 23.31], [3.83, 6.28, 23.38], [-3.84, 10.24, 24.42], [0.08, 2.69, 24.48], [-2.65, 10.91, 24.44], [-3.85, 8.87, 24.46], [1.28, 4.89, 25.34], [-1.32, 8.85, 25.25], [-1.23, 13.01, 26.08], [-0.09, 15.1, 26.25], [2.69, 6.84, 25.94], [-1.25, 14.37, 26.16], [1.28, 10.28, 7.06], [0.1, 11.01, 7.17], [2.45, 11.01, 7.18], [1.28, 8.93, 7.08], [1.28, 12.94, 8.05], [3.83, 9.13, 7.89], [-1.28, 4.76, 8.85], [-0.08, 6.81, 8.79], [-2.46, 6.81, 8.78], [-1.28, 6.14, 8.85], [1.28, 10.38, 9.88], [0.09, 9.7, 9.91], [2.47, 9.7, 9.92], [1.28, 11.76, 10.01], [-3.83, 7.56, 10.72], [-1.28, 3.44, 10.89], [-1.28, 7.64, 11.69], [-0.09, 5.58, 11.76], [-2.46, 5.58, 11.76], [-1.28, 6.28, 11.78], [1.28, 10.2, 12.76], [0.09, 10.9, 12.79], [2.46, 10.9, 12.79], [1.28, 8.83, 12.85], [1.28, 13.05, 13.69], [3.83, 8.93, 13.77], [-1.28, 4.72, 14.61], [-0.09, 6.78, 14.67], [-2.46, 6.78, 14.67], [-1.28, 6.08, 14.69], [1.28, 10.39, 15.67], [0.09, 9.69, 15.69], [2.46, 9.69, 15.69], [1.28, 11.75, 15.75], [-3.83, 7.54, 16.59], [-1.28, 3.42, 16.67], [-1.28, 7.64, 17.51], [-0.09, 5.57, 17.57], [-2.46, 5.57, 17.57], [-1.28, 6.27, 17.59], [1.28, 10.2, 18.57], [0.09, 10.9, 18.59], [2.46, 10.9, 18.59], [1.28, 8.83, 18.66], [1.28, 13.05, 19.49], [3.83, 8.93, 19.57], [-1.28, 4.72, 20.41], [-0.09, 6.78, 20.47], [-2.46, 6.78, 20.47], [-1.28, 6.08, 20.5], [1.27, 10.39, 21.49], [0.09, 9.69, 21.51], [2.46, 9.69, 21.51], [1.28, 11.75, 21.57], [-3.82, 7.54, 22.38], [-1.28, 3.42, 22.5], [-1.29, 7.61, 23.22], [-0.09, 5.56, 23.35], [-2.47, 5.54, 23.31], [-1.28, 6.24, 23.35], [1.28, 10.23, 24.44], [0.09, 10.92, 24.46], [2.47, 10.9, 24.49], [1.27, 8.86, 24.48], [1.31, 13.15, 25.33], [3.87, 8.88, 25.3], [-1.33, 4.73, 26.18], [-0.11, 6.8, 26.04], [-2.46, 6.8, 25.94], [-1.3, 6.1, 26.14], [0.53, 2.09, 50.55], [2.63, 11.36, 49.78], [2.79, 6.13, 48.88], [3.26, 8.94, 48.28], [-2.09, 11.63, 48.23], [-0.34, 4.25, 47.41], [1.03, 10.4, 46.05], [-0.65, 1.34, 45.75], [-2.99, 11.04, 45.6], [-1.7, 3.54, 44.24], [0.97, 4.93, 44.06], [-0.55, 12.39, 43.54], [0.73, 2.1, 42.31], [2.25, 11.11, 41.78], [2.14, 5.61, 41.61], [3.35, 8.95, 40.3], [-1.86, 11.68, 40.12], [-0.36, 4.23, 39.6], [0.92, 10.4, 38.36], [-0.59, 1.39, 37.84], [-3.04, 11.0, 37.67], [-1.7, 3.54, 36.36], [0.97, 4.93, 36.18], [-0.55, 12.39, 35.65], [0.73, 2.1, 34.42], [2.25, 11.11, 33.9], [2.14, 5.61, 33.72], [3.55, 9.11, 32.31], [-1.87, 11.66, 32.3], [-0.36, 4.28, 31.73], [1.04, 10.36, 30.6], [4.28, 9.57, 29.5], [-3.45, 10.78, 30.15], [-1.36, 3.83, 28.37], [1.26, 5.06, 28.74], [-0.86, 12.16, 28.48], [-2.02, 6.21, 50.55], [0.07, 15.48, 49.78], [0.23, 10.24, 48.88], [0.7, 13.06, 48.28], [0.46, 7.51, 48.23], [-2.89, 8.37, 47.41], [3.59, 6.28, 46.05], [-3.2, 5.46, 45.75], [-0.43, 6.92, 45.6], [-4.25, 7.66, 44.24], [-1.58, 9.04, 44.06], [2.01, 8.27, 43.54], [-1.82, 6.22, 42.31], [-0.31, 15.23, 41.78], [-0.41, 9.73, 41.61], [0.8, 13.06, 40.3], [0.69, 7.56, 40.12], [-2.92, 8.35, 39.6], [3.47, 6.28, 38.36], [-3.14, 5.51, 37.84], [-0.48, 6.88, 37.67], [-4.25, 7.66, 36.36], [-1.58, 9.04, 36.18], [2.01, 8.27, 35.65], [-1.82, 6.22, 34.42], [-0.31, 15.23, 33.9], [-0.41, 9.73, 33.72], [0.88, 13.1, 32.38], [0.67, 7.55, 32.29], [-2.85, 8.27, 31.75], [3.62, 6.42, 30.69], [-3.15, 5.46, 29.85], [-0.68, 6.89, 29.88], [-4.24, 7.57, 28.33], [-1.8, 9.13, 28.47], [1.37, 8.09, 27.83]], "largest_force_eV_per_A": 0.048}, "run_times": ["structure search with the learned potential PET-MAD and D3 (212 atoms): 620 s on 16 vCPUs (AMD EPYC).", "r²SCAN+rVV10 potentials and edges of a bulk crystal in our DFT code, 2 runs (12 to 20 atoms): 9 to 13 s each on 16 vCPUs (AMD EPYC).", "HSE06 band edges of a bulk crystal in our DFT code, 2 runs (12 to 20 atoms): 14 to 20 s each on 16 vCPUs (AMD EPYC).", "r²SCAN+rVV10 relaxation of a slab in our DFT code, 7 runs (72 to 212 atoms): 96 to 2,215 s each on 16 vCPUs (AMD EPYC, Intel Xeon).", "r²SCAN+rVV10 single point of a slab in our DFT code, 3 runs (212 atoms): 316 to 507 s each on 60 vCPUs (AMD EPYC, Intel Xeon).", "r²SCAN+rVV10 single point of a slab in our DFT code, 4 runs (72 to 140 atoms): 114 to 177 s each on 16 vCPUs (AMD EPYC, Intel Xeon)."]}